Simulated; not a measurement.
{"formula": "Ti6BBi2", "space_group": "P-62m", "property": "plasma frequency and Fermi velocity", "method": {"name": "r²SCAN", "program": "The DFT code and BoltzTraP2 26.3.1", "known_error": "In our tests on 28 metals, its plasma frequencies missed the measured ones by 13% in the median and were mostly too high, most of all in the magnets Fe and FeSn, at 1.7 and 2.6 times the measured."}, "notes": ["BoltzTraP2 interpolated the bands from 120 irreducible k-points. The sums over the Fermi surface are at 300 K, without spin–orbit coupling. The plasma frequency is Drude's, unscreened. All electrons are taken to have one mean free path λ, which isn't calculated. Correlations that make electrons heavier are left out."], "structure": {"cell": {"a": 7.121, "c": 3.588}, "sites": [["Ti", "3f", 0.3623, 0, 0], ["Ti", "3g", 0.7827, 0, 0.5], ["B", "1a", 0, 0, 0], ["Bi", "2d", "1/3", "2/3", 0.5]], "relaxed_in": "r²SCAN", "starting_structure": "a guess, made by putting other elements into another crystal's structure, and relaxing or resizing it with learned potentials"}, "values": {"plasma_frequency_eV": 1.49, "rms_fermi_velocity_1e5_m_per_s": 2.15, "resistivity_times_mean_free_path_1e-16_ohm_m2": 49.9, "lowest_plasma_frequency_eV": 1.09, "highest_plasma_frequency_eV": 2.07, "resistivity_times_mean_free_path_along_best_axis_1e-16_ohm_m2": 25.2, "resistivity_times_mean_free_path_along_worst_axis_1e-16_ohm_m2": 98.1}, "ground_state": {"method": "r²SCAN", "program": "dft", "energy_above_hull_meV_per_atom": 0, "magnetic_order": "none"}, "notes_on_the_results": {"notes": ["The plasma frequency is 1.09 eV in the ab plane and 2.07 along c, with a root mean square of 1.49. On their own k-mesh, these sums have 0.32 states per eV and atom at the Fermi level.", "The resistivity times λ is 98.1 × 10⁻¹⁶ Ω m² in the ab plane and 25.2 along c, with a harmonic mean of 49.9."]}, "run_times": {"this_property": ["r²SCAN single point with band energies, 2 runs (9 atoms, 396 k-points): 23 s (bands at 56 k-points) and 30 s (bands at 120 k-points) on 4 vCPUs (AMD EPYC).", "r²SCAN single point with band energies (9 atoms, 396 k-points, bands at 320 k-points): 19 s on 16 vCPUs (AMD EPYC).", "BoltzTraP2, band interpolation and Boltzmann transport, 2 runs (9 atoms, 8 bands): 3 s (56 irreducible k-points) and 3 s (120 irreducible k-points) on 4 vCPUs (Intel Xeon).", "Together these used 9.0 vCPU-minutes."]}}